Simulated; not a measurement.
{"film": "amorphous InGaZnO₄", "defect": "one added F", "series": "Added F atoms in amorphous InGaZnO₄, from site to site", "method": "Plane-wave PAW DFT in our DFT code, at the one k-point (¼, ¼, ¼) and at the film's own fixed lattice. r²SCAN found the structures, with the middle of a smooth cutoff at 330 eV in the searches and then at 540 eV. HSE06, DD-PBE0 and HISS are single points at those structures, at 510 eV. DD-PBE0 has 1/ε∞ = 0.276 of exact exchange, by the film's calculated ε∞, and HISS is a double range-separated hybrid. An even number of electrons was relaxed without spin, and then tested for a lower magnetic state in r²SCAN, but not in the hybrids. \"HSE06, relaxed\" is no single point, but has each structure converged again in HSE06. At each charge DFT relaxed starting structures about the site. Where a first round of those gave a form of the wanted sort, with an even number of electrons, a learned potential proposed more. The lowest form of that sort was taken, which needn't be the lowest in the cell. Where hops were searched, it then settled, step by step, into any lower minimum that it reaches with its charge kept, either over less than 0.2 eV or, if that minimum is no hop away, by a way no higher than its lowest hop. The film wasn't annealed about it. Only the ion F⁻ was searched, between the film's atoms or in the place of an O that it pushes out. The first starts lay within about 3.5 Å of the chosen O, and were followed wherever they relaxed to. A hop moves the defect by over 1.5 Å, or changes which anions are bonded to each other. It keeps its charge all the way, and in r²SCAN has a barrier back of at least 0.15 eV. Ways on which the charge leaves for a band weren't aimed at, and don't count. A move of under 2.5 Å counts only if the ion both loses a metal and gains one. Changing places with an O was hardly searched. A hop may only cross the void that it's in, and leaving that can take several times as much, so the lowest doesn't show how mobile it is. A hop's barrier is r²SCAN's highest saddle over the start, with no zero-point energy or correction for images. Where it has several, those within 0.1 eV of that one were tested too, and some lower ones, as where its prefactor is large. Its rate adds the waiting time over any of them that lengthens the wait by a quarter or more in some method. An untested one may still be the slowest. A rate is along that one way, and counts no time in any minimum but the start. A hop's end may fall further. A single hop may be undone, so these aren't the activation energies of diffusion. Climbing-image nudged elastic bands (NEBs) ran towards the likeliest neighbouring minima. A saddle was sought at each hump, and any that converged was relaxed down both sides, until saddles, or NEBs with no hump, joined the two ends, or a few rounds had run. The lowest hops found are given, with each sort of end in turn. Rates are from harmonic transition-state theory with quantum modes and no thermal expansion, times Skodje and Truhlar's tunnelling factor for a parabolic barrier. A prefactor is one saddle's rate divided by exp(−barrier/kT), so it includes the zero-point energy, which the barrier leaves out. Every method's rate has r²SCAN's prefactor, in which any other mode within 15 cm⁻¹ of zero counts as 15. The modes are the whole cell's, at the lower cutoff. Structures and charges are r²SCAN's. A way that was still unjoined after a few rounds of NEBs was dropped, unless those put it under every joined hop, in which case more were run. In, Ga and Zn count as bonded to O, F or N within 2.65, 2.35 and 2.5 Å, and to Cl within 0.35 more. Two anions are bonded within 2.1 Å, or 2.3 with Cl. A metal's count of O leaves out an added O₂. Its bond to O is broken or made if it passes that length by 0.15 Å on both sides.", "film's_making": "The film is modelled by 8 cubic, periodic and stoichiometric cells of 168 atoms, with no surface and no hydrogen of their own. A learned potential cooled each from a melt, at 10 K/ps from 1,900 to 700 K, at no pressure. r²SCAN relaxed the cells to zero pressure, though a cube keeps a shear stress of about 1 GPa, and aged them: it put a vacancy (neutral, and +2) or a proton at each O, or a hydride beside each metal atom, relaxed, undid that and relaxed again, and kept any form that was over 0.04 eV lower with no O–O or metal–metal bond. A wider search can still find lower ones. A sputtered or ALD film isn't made so, and its structure may differ.", "known_errors": "At 14 sites of seven such defects in two compositions, r²SCAN's search was repeated with about twice the starts and paths. Two, of F and Cl in an O's place, found lower starts and hadn't ended. Of the others' 14 lowest barriers, eight stayed within 0.05 eV, and six fell, by 3 to 23%, so a lower hop is often missed. Converged again in cells four times as large, in r²SCAN at the lower cutoff, 13 barriers moved by 0.06 eV (root mean square; 4% of their mean), and one of them by about 20%. Another, which moves 26 atoms, didn't converge there. At the same structures, 94 r²SCAN barriers, none of them O₂'s, differed in VASP by 0.05 eV (root mean square; 4% of their mean), and the oxide ion's by 9%. Against the RPA at the same structures, 131 barriers of F, Cl, N₂ and the oxide ion differed by 8% in r²SCAN, 4% in HSE06, 5% in DD-PBE0 and 14% in HISS (root mean squares, over their mean of 1.3 eV). These defects' prefactors weren't tested, and nor was the harmonic approximation.", "lab_check": "We know of no measured barrier or rate that is surely this defect's, so these values are unchecked.", "cell": {"atoms": "In24 Ga24 Zn24 O96", "side_Å": 12.96, "film's_density_g/cm³": 5.84}, "site": "cell 4, site 136, an O that was chosen at random, apart from its cell's others", "charges": [{"charge": "−1", "start": {"it_is": "a fluoride ion", "its_anions": [{"atom": "F", "its_metals_(and_how_many_O_each_has)": "Zn at 2.11 Å (3 O), In at 2.25 Å (5 O), In at 2.26 Å (5 O)", "Bader_charge_e": -0.81}]}, "search": "21 relaxations at neighbouring places, 30 NEBs and 34 saddles, some of which may be the same, with some steps of its lowest way taken from another search in this cell, whose relaxations and NEBs aren't in these counts", "hops": [{"hop": "F moves to another place", "its_move_Å": 1.74, "its_metals": {"kept": "none", "lost": "In2Zn", "gained": "In2"}, "saddles_on_the_way": 3, "at_the_highest": "a rearrangement on the way", "film's_change": {"furthest_move": "O by 1.98 Å", "move_over_0.5_Å": "6 O, 1 F, 1 Zn and 1 Ga", "bonds_broken": "2 In–O, 1 Ga–O and 3 Zn–O", "bonds_made": "3 In–O and 3 Zn–O"}, "saddle": {"its_unstable_mode_moves_most": "O", "its_anions": [{"atom": "F", "its_metals_(and_how_many_O_each_has)": "In at 2.12 Å (4 O), In at 2.29 Å (4 O)", "Bader_charge_e": -0.8}], "moving_O's_metals": "Ga at 1.91 Å (4 O), Zn at 1.96 Å (5 O), Zn at 2.21 Å (4 O), Ga at 2.31 Å (5 O)", "atoms_within_3.5_Å_of_the_moving_O_xyz": "O 0.00 0.00 0.00; Ga -1.03 -1.27 -0.98; Zn 1.91 -0.05 -0.47; Zn 0.15 2.03 0.85; Ga -1.53 -0.20 1.72; O -2.45 -0.80 0.12; O -0.17 0.90 2.49; O -1.54 2.44 0.05; O 2.40 -0.72 1.54; O -0.53 -2.88 -0.21; O 1.67 0.46 -2.53; O -1.13 -1.01 -2.79; Ga 1.41 -0.02 2.94; O 2.82 1.67 0.04; Zn -0.06 0.50 -3.27; O 2.70 -1.84 -1.12", "imaginary_wavenumber_cm⁻¹": 62}, "end": {"it_is": "a fluoride ion", "its_anions": [{"atom": "F", "its_metals_(and_how_many_O_each_has)": "In at 2.11 Å (5 O), In at 2.27 Å (4 O)", "Bader_charge_e": -0.8}]}, "end_over_the_start_eV": {"r²SCAN": 0.29, "HSE06": 0.14, "DD-PBE0": 0.11, "HISS": -0.1, "HSE06, relaxed": 0.13}, "barrier_eV": {"r²SCAN": 0.49, "HSE06": 0.38, "DD-PBE0": 0.36, "HSE06, relaxed": 0.37}, "barrier's_range_across_methods": {"eV": 0.28, "percent_of_their_mean": 76}, "zero-point_change_eV": 0.04, "other_saddles_that_slow_it": [{"over_r²SCAN's_highest_eV": {"r²SCAN": -0.14, "HSE06": -0.06, "DD-PBE0": -0.05, "HISS": 0.05}, "imaginary_wavenumber_cm⁻¹": 116, "zero-point_change_eV": 0.0, "prefactor_THz": {"100 °C": 8.0, "250 °C": 8.9, "400 °C": 9.4}}, {"over_r²SCAN's_highest_eV": {"r²SCAN": -0.19, "HSE06": -0.12, "DD-PBE0": -0.12, "HISS": -0.04}, "imaginary_wavenumber_cm⁻¹": 46, "zero-point_change_eV": 0.02, "prefactor_THz": {"100 °C": 2.6, "250 °C": 3.0, "400 °C": 3.2}}], "rates": {"100 °C": {"prefactor_THz": 4.5, "log10_of_the_rate_per_second": {"r²SCAN": 6.0, "HSE06": 7.5, "DD-PBE0": 7.7, "HISS": 9.1, "HSE06, relaxed": 7.5}, "range_in_decades": 3.1}, "250 °C": {"prefactor_THz": 6.1, "log10_of_the_rate_per_second": {"r²SCAN": 8.0, "HSE06": 9.0, "DD-PBE0": 9.1, "HISS": 10.1, "HSE06, relaxed": 9.1}, "range_in_decades": 2.1}, "400 °C": {"prefactor_THz": 6.9, "log10_of_the_rate_per_second": {"r²SCAN": 9.1, "HSE06": 9.8, "DD-PBE0": 9.9, "HISS": 10.6, "HSE06, relaxed": 9.8}, "range_in_decades": 1.5}}, "notes": ["Its rates count the other saddles given too, while the barrier and the prefactor beside them are those of r²SCAN's highest alone. A height over it is from single points at both saddles, as the search left them, with spin tested only at a narrow gap. Relaxed HSE06 takes HSE06's."]}, {"hop": "F moves to another place", "its_move_Å": 4.15, "its_metals": {"kept": "none", "lost": "In2Zn", "gained": "InZn2"}, "saddles_on_the_way": 3, "film's_change": {"furthest_move": "F by 4.15 Å", "move_over_0.5_Å": "1 F and 3 O", "bonds_broken": "1 In–O and 3 Zn–O", "bonds_made": "2 In–O and 1 Zn–O"}, "saddle": {"its_unstable_mode_moves_most": "F", "its_anions": [{"atom": "F", "its_metals_(and_how_many_O_each_has)": "In at 2.32 Å (4 O), In at 2.48 Å (5 O)", "Bader_charge_e": -0.81}], "atoms_within_3.5_Å_of_the_moving_F_xyz": "F 0.00 0.00 0.00; In 1.47 -1.72 0.52; O 2.01 -0.52 -1.22; In 0.24 -0.50 -2.42; Zn 2.25 1.14 -0.19; O -0.40 -2.56 0.44; O -1.16 1.94 1.57; O -1.77 -1.01 -2.35; In -1.48 0.35 2.80; O 1.41 2.89 -0.28; O 0.37 -0.35 3.21; O 2.30 1.52 1.84; O 0.34 1.47 -2.97; Zn -2.61 2.15 0.37", "imaginary_wavenumber_cm⁻¹": 126}, "end": {"it_is": "a fluoride ion", "its_anions": [{"atom": "F", "its_metals_(and_how_many_O_each_has)": "Zn at 2.17 Å (4 O), Zn at 2.20 Å (4 O), In at 2.28 Å (5 O)", "Bader_charge_e": -0.82}]}, "end_over_the_start_eV": {"r²SCAN": 0.27, "HSE06": 0.15, "DD-PBE0": 0.14, "HISS": 0.05, "HSE06, relaxed": 0.14}, "barrier_eV": {"r²SCAN": 0.93, "HSE06": 0.87, "DD-PBE0": 0.88, "HISS": 0.82, "HSE06, relaxed": 0.86}, "barrier's_range_across_methods": {"eV": 0.12, "percent_of_their_mean": 13}, "zero-point_change_eV": 0.01, "rates": {"100 °C": {"prefactor_THz": 17.0, "log10_of_the_rate_per_second": {"r²SCAN": 0.6, "HSE06": 1.4, "DD-PBE0": 1.4, "HISS": 2.2, "HSE06, relaxed": 1.6}, "range_in_decades": 1.6}, "250 °C": {"prefactor_THz": 20.0, "log10_of_the_rate_per_second": {"r²SCAN": 4.3, "HSE06": 4.9, "DD-PBE0": 4.8, "HISS": 5.4, "HSE06, relaxed": 5.0}, "range_in_decades": 1.1}, "400 °C": {"prefactor_THz": 22.0, "log10_of_the_rate_per_second": {"r²SCAN": 6.4, "HSE06": 6.8, "DD-PBE0": 6.8, "HISS": 7.2, "HSE06, relaxed": 6.9}, "range_in_decades": 0.9}}}], "barriers_of_the_other_hops_that_were_found,_in_r²SCAN_at_the_lower_cutoff_eV": [1.9, 1.97, 2.0, 2.48], "notes": ["r²SCAN's search also met a minimum 0.11 eV under the start, with the defect 5.8 Å away and 5 of the atoms moved by over 0.5 Å."]}], "note_on_the_runs": "A run of rough relaxations has up to four, with the time of all and the steps of the longest.", "run_times": ["rough r²SCAN relaxations of a search, in our DFT code, 6 runs (169 atoms): 170 to 1,356 s each on 4 vCPUs (AMD EPYC, Intel Xeon).", "rough r²SCAN bands, with their saddles and descents, in our DFT code, 30 runs (169 atoms): 255 to 5,964 s each on 4 vCPUs (AMD EPYC, Intel Xeon).", "r²SCAN saddle search and single point, in our DFT code, 2 runs (169 atoms): 492 to 675 s each on 8 vCPUs (AMD EPYC, Intel Xeon).", "single points in HSE06, DD-PBE0, HISS, with the search for lower states, in our DFT code, 4 runs (169 atoms): 42 to 96 s each on one H100.", "HSE06 saddle search and single point, in our DFT code, 2 runs (169 atoms): 31 to 40 s each on one H100.", "r²SCAN relaxation and single point, in our DFT code, 2 runs (169 atoms): 349 to 464 s each on 8 vCPUs (AMD EPYC, Intel Xeon).", "HSE06 relaxation and single point, in our DFT code, 2 runs (169 atoms): 40 to 48 s each on one H100.", "the whole cell's rough r²SCAN force constants, by finite differences, in our DFT code, 5 runs (169 atoms): 200 to 247 s each on one H100.", "single points in r²SCAN, HSE06, DD-PBE0, HISS, with the search for lower states, in our DFT code, 3 runs (169 atoms): 41 to 42 s each on one H100."]}